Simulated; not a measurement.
{"series": "Adsorption of H2O on hydroxylated HfO₂, beyond DFT", "what_changes": "its form and face", "about": "These values are gathered from the members' own records, and the series may have further members that aren't given here. A pair of members is compared in the methods that have both. The methods disagree on it if two put it in opposite orders, each by more than any stated margin, and it's otherwise too close to tell if one is within that margin. Signs are counted likewise. A percentage is null where the mean size is within the margin. Agreement between methods doesn't show that they're right.", "quantities": [{"quantity": "adsorption energy, in eV", "methods_and_checks": ["Plane-wave PAW DFT, with one adsorbate in a periodic slab's cell. A learned potential proposed the poses, r²SCAN+rVV10 relaxed the best, and the other functionals took its lowest structure, which they relaxed again on metals and left as it was elsewhere, so another form may be lower in them. Each value is for the lowest structure found in which the adsorbate stays whole, counted from the clean slab and the free adsorbate, and is negative for binding. A member that reacted in every start, or in effect in its lowest structure, is missing. Reactions weren't searched for and no barrier was calculated, so a member with no remark on a lower product may be only metastable too. Members can also differ in their cell, as each one's coverage shows, and unlike surfaces in their slab's thickness and in how fully they're ended. The methods beyond DFT are single points on r²SCAN+rVV10's structures. The RPA takes the whole slab and PBEsol's orbitals, and rSE adds renormalised single excitations. A CCSD(T)-corrected value is RPA+rSE's on the slab, or failing that r²SCAN+rVV10's, plus CCSD(T)'s difference from it on a capped cluster."], "members": [{"member": "hydroxylated monoclinic HfO₂(-111), with 2.3 terminal OH and 2.3 bridging OH per nm²", "note": "0.8 per nm²; O bonded to the surface's Hf at 2.29 Å, hydrogen-bonded; in r²SCAN+rVV10 its class is unchecked against measurements; in RPA+rSE its class is unchecked against measurements", "RPA+rSE": -1.36, "RPA": -1.24, "r²SCAN+rVV10": -1.4, "rev-vdW-DF2": -1.23, "RPBE-D3": -1.11, "HSE06-D3": -1.31, "ωB97M-V": -1.38}, {"member": "hydroxylated monoclinic HfO₂(001), with 7.6 bridging OH per nm²", "note": "0.9 per nm²; O bonded to the surface's Hf at 2.34 Å, hydrogen-bonded; in r²SCAN+rVV10 its class is unchecked against measurements; in RPA+rSE its class is unchecked against measurements", "RPA+rSE": -1.0, "RPA": -0.83, "r²SCAN+rVV10": -1.01, "rev-vdW-DF2": -0.84, "RPBE-D3": -0.73, "HSE06-D3": -0.88, "ωB97M-V": -0.97}, {"member": "amorphous HfO₂ with 6.7 OH per nm²", "note": "0.8 per nm²; O bonded to the surface's Hf at 2.33 Å, hydrogen-bonded, reaching below the outermost atoms; in r²SCAN+rVV10 its class is unchecked against measurements; in RPA+rSE its class is unchecked against measurements", "RPA+rSE": -0.93, "RPA": -0.77, "r²SCAN+rVV10": -0.96, "rev-vdW-DF2": -0.8, "RPBE-D3": -0.66, "HSE06-D3": -0.85, "ωB97M-V": -0.9}], "agreement": {"margin": 0.05, "all methods": {"on_each_member's_sign": {"agree": 3, "disagree": 0}, "on_each_pair's_order": {"agree": 2, "disagree": 0, "too_close_to_tell": 1}}, "RPA against RPA+rSE": {"on_each_member's_sign": {"agree": 3, "disagree": 0}, "on_each_pair's_order": {"agree": 3, "disagree": 0}, "mean_difference": 0.15, "mean_absolute_difference_as_percent_of_the_mean_size": 13.7, "mean_absolute_difference_in_changes_between_members_as_percent_of_their_mean_size": 11.6}, "r²SCAN+rVV10 against RPA+rSE": {"on_each_member's_sign": {"agree": 3, "disagree": 0}, "on_each_pair's_order": {"agree": 2, "disagree": 0, "too_close_to_tell": 1}, "mean_difference": -0.0267, "mean_absolute_difference_as_percent_of_the_mean_size": 2.4, "mean_absolute_difference_in_changes_between_members_as_percent_of_their_mean_size": 7.0}, "rev-vdW-DF2 against RPA+rSE": {"on_each_member's_sign": {"agree": 3, "disagree": 0}, "on_each_pair's_order": {"agree": 2, "disagree": 0, "too_close_to_tell": 1}, "mean_difference": 0.14, "mean_absolute_difference_as_percent_of_the_mean_size": 12.8, "mean_absolute_difference_in_changes_between_members_as_percent_of_their_mean_size": 7.0}, "RPBE-D3 against RPA+rSE": {"on_each_member's_sign": {"agree": 3, "disagree": 0}, "on_each_pair's_order": {"agree": 3, "disagree": 0}, "mean_difference": 0.263, "mean_absolute_difference_as_percent_of_the_mean_size": 24.0, "mean_absolute_difference_in_changes_between_members_as_percent_of_their_mean_size": 4.7}, "HSE06-D3 against RPA+rSE": {"on_each_member's_sign": {"agree": 3, "disagree": 0}, "on_each_pair's_order": {"agree": 2, "disagree": 0, "too_close_to_tell": 1}, "mean_difference": 0.0833, "mean_absolute_difference_as_percent_of_the_mean_size": 7.6, "mean_absolute_difference_in_changes_between_members_as_percent_of_their_mean_size": 16.3}, "ωB97M-V against RPA+rSE": {"on_each_member's_sign": {"agree": 3, "disagree": 0}, "on_each_pair's_order": {"agree": 3, "disagree": 0}, "mean_difference": 0.0133, "mean_absolute_difference_as_percent_of_the_mean_size": 2.4, "mean_absolute_difference_in_changes_between_members_as_percent_of_their_mean_size": 11.6}}}]}